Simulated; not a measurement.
{"reaction": "TaF5 + Al(CH3)2Cl → TaClF4 + Al(CH3)2F", "what": "Exchange of ligands in the gas: F on Ta changes places with Cl on the Al of Al(CH3)2Cl.", "about": "One reaction of two uncharged molecules in the gas. The first is a precursor for atomic layer or chemical vapour deposition, a fragment of one or the product of its earlier exchanges, and the other a co-reactant, etchant, by-product or radical that it may meet. Such reactions run where doses overlap, and are only analogues of those on a surface. The reaction was listed by rule, so the same pair may react faster in another way, and its molecules may never have been made. Each is taken as a monomer, though some, such as BH3 and many of Al's, dimerise. Formulas show which atoms are joined, and no multiple bonds.", "method": {"program": "PySCF 2.15.1, in Gaussian basis sets with density fitting. Elements beyond Kr have scalar-relativistic core potentials, and lighter ones no relativity.", "search": "The learned potential OrbMol-v2 searched each molecule's shapes, conformers and spins. It sought the path from random guesses with the bonds half made, and by drawing the free molecules together, and followed each saddle down on both sides. Isomers of one complex are taken to interconvert freely.", "structures": "The lowest few forms of each molecule and the lowest path's saddles were relaxed in ωB97X-D3(BJ), in def2-TZVP with def2-SVP on C and H. So were that path's intermediates, and the reactants' complex and the deepest one where the potential binds them by over 34 kJ/mol, in one whole spin. That functional also gave the harmonic vibrations (by finite differences), the dipoles, the Mayer bond orders and the Hirshfeld charges, whose free atoms are spherical, spin-restricted Hartree–Fock ones.", "energies": "Single points on those structures in def2-TZVPD, with no counterpoise correction. ωB97M-V is the main method, and each molecule has the spin that is lowest in it. Open shells are unrestricted, and so is a singlet saddle, pair's complex or molecule with a partly filled d shell, where ωB97X-D3(BJ) finds that lower. Those states were tested for stability only in that functional, from which the others start. The d⁰ molecules of Cr, Ru and Os were tested too, unless a doubt says otherwise, but are taken as open shells only where all four functionals prefer that by 8 kJ/mol or more, since exact exchange favours it. Other singlet molecules are restricted and untested. r²SCAN has no exact exchange, and usually puts barriers too low. Spin–orbit coupling is left out, but for the levels of free O, OH and halogen atoms, which are from separate first-order PBE0 runs in our DFT code.", "CCSD(T)": "On restricted Hartree–Fock orbitals with a frozen core, in def2-TZVPP, plus MP2's change on going to def2-QZVPP. It isn't extrapolated to a complete basis. Transition metals' outer s and p shells, and the d shells of Ga to Br and In to I, are correlated in these valence bases with no counterpoise correction, which overbinds their saddles and complexes (by up to 26 kJ/mol, or 39%, in a few tests in MP2).", "thermal_terms": "Ideal gases at 1 bar, of rigid rotors with unscaled harmonic vibrations, each in one conformer. The entropy of modes under about 100 cm⁻¹ is damped by Grimme's formula. All the methods share these terms.", "rates": "Transition-state theory from the free reactants over each saddle, with Eckart's tunnelling. That is in series with their meeting, as hard spheres 5 Å across, and with the products' parting, by detailed balance with such a meeting (or for a single product, with its falling apart at kT/h). They're forward rates, in the limit of high pressure, with any complex in a steady state. An error of 10 kJ/mol changes one eightfold at 300 °C. The shared entropies' error can be tenfold too, and isn't in the spread."}, "known_errors": ["Against measurements on small molecules, ωB97M-V missed three of our five marks. Its reaction enthalpies are off by 7 kJ/mol on average (8%) in 27 cases with no transition metal, which passed, and by 20 (24%) in 14 with one, which missed. Its 16 rates of abstraction are off threefold on average, which passed. Its 12 other rates are off twentyfold, and their changes between like cases by 106%, which missed. The worst are its only two of transition metals: Ti(NMe2)4 with NH3 is ten million times too slow, for no known reason, and Fe(CO)4 with H2, which changes spin, 20,000 times too fast. Its 20 activation energies are off by 7 kJ/mol (42%), which missed. In that order CCSD(T), which lacks that Ti case, is off by 6%, 16%, elevenfold, eightfold and 21%. Four more cases have no calculated rate. Nearly all the rates are of silanes and germanes, and none is of Mo, W, Ru, Rh or Ir, nor of an exchange between centres, a silylation, an addition to an oxo or a transfer of O.", "In 47 random cases with a rate, most of them small, a separate search from other random starts gave one over ten times higher in 1 (2%), by 300,000 times, and over ten times lower in 2.", "DFT refines only the potential's lowest saddle for a stage, unless that fails. "], "molecules": {"TaF5": {"spin": "singlet", "reacting_bonds": ["Ta–F 1.85 Å, order 1.07"], "charges_e": ["Ta +1.04"], "dipole_D": 0.01, "symmetry_number": 6}, "Al(CH3)2Cl": {"spin": "singlet", "reacting_bonds": ["Al–Cl 2.11 Å, order 1.14"], "charges_e": ["Al +0.58"], "dipole_D": 2.18, "symmetry_number": 2}, "TaClF4": {"spin": "singlet", "reacting_bonds": ["Ta–Cl 2.27 Å, order 1.19"], "charges_e": ["Ta +0.93"], "dipole_D": 0.63, "symmetry_number": 2}, "Al(CH3)2F": {"spin": "singlet", "reacting_bonds": ["Al–F 1.67 Å, order 1.06"], "charges_e": ["Al +0.65"], "dipole_D": 1.97, "symmetry_number": 2}}, "reaction_enthalpy_at_298_K_kJ_mol": {"ωB97M-V": 9.1, "PW6B95-D3(BJ)": 4.6, "PBE0-D3(BJ)": 8.2, "r²SCAN-D4": 8.1, "CCSD(T)": 6.2, "range": "4.5 kJ/mol, of values near zero", "signs": "agree"}, "of_which_zero_point_kJ_mol": -0.2, "reaction_entropy_at_298_K_J_mol_K": 10.2, "ωB97M-V_reaction_free_energy_at_1_bar_kJ_mol": {"100 °C": 5.3, "200 °C": 4.3, "300 °C": 3.4, "400 °C": 2.4}, "paths": [{"whole_spin": "singlet", "tries": 64, "path": "The lowest found. A lower one may exist.", "stages": [{"no_barrier": "On the potential the free reactants can fall together into an intermediate with both the old and the new bonds with no barrier. ωB97X-D3(BJ) single points at 22 places on that approach, from +1 to -160 kJ/mol over those molecules in their lowest spins, show none over 4 kJ/mol, though one between two of them wouldn't show, and that functional and basis tend to bind more than ωB97M-V does."}, {"no_barrier": "On the potential the free products can fall together into an intermediate with both the old and the new bonds with no barrier. ωB97X-D3(BJ) single points at 22 places on that approach, from +1 to -163 kJ/mol over those molecules in their lowest spins, show none over 4 kJ/mol, though one between two of them wouldn't show, and that functional and basis tend to bind more than ωB97M-V does."}], "lowest_complexes_found": [{"what": "the products' complex", "enthalpy_over_the_free_reactants_at_298_K_kJ_mol": {"ωB97M-V": -141.4, "PW6B95-D3(BJ)": -142.7, "PBE0-D3(BJ)": -131.4, "r²SCAN-D4": -141.9, "range": "11.3 kJ/mol, 8% of their mean size", "signs": "agree"}, "entropy_at_298_K_J_mol_K": -182.0, "parting": ["Ta–F 2.08 Å, order 0.48", "Al–Cl 4.88 Å, order 0.00"], "forming": ["Ta–Cl 2.27 Å, order 1.22", "Al–F 1.85 Å, order 0.53"], "other_bonds_between_the_two": ["F–Al 1.86 Å, order 0.51"], "charge_on_the_first_reactants_atoms_e": -0.08}, {"what": "an intermediate with both the old and the new bonds", "enthalpy_over_the_free_reactants_at_298_K_kJ_mol": {"ωB97M-V": -129.9, "PW6B95-D3(BJ)": -128.1, "PBE0-D3(BJ)": -121.5, "r²SCAN-D4": -127.5, "range": "8.4 kJ/mol, 7% of their mean size", "signs": "agree"}, "entropy_at_298_K_J_mol_K": -177.5, "parting": ["Ta–F 2.06 Å, order 0.50", "Al–Cl 2.33 Å, order 0.54"], "forming": ["Ta–Cl 2.51 Å, order 0.63", "Al–F 1.84 Å, order 0.53"], "charge_on_the_first_reactants_atoms_e": -0.07}, {"what": "the reactants' complex", "enthalpy_over_the_free_reactants_at_298_K_kJ_mol": {"ωB97M-V": -97.4, "PW6B95-D3(BJ)": -97.2, "PBE0-D3(BJ)": -92.0, "r²SCAN-D4": -99.0, "range": "7.0 kJ/mol, 7% of their mean size", "signs": "agree"}, "entropy_at_298_K_J_mol_K": -183.3, "parting": ["Ta–F 2.08 Å, order 0.47", "Al–Cl 2.10 Å, order 1.19"], "forming": ["Ta–Cl 4.32 Å, order 0.00", "Al–F 1.80 Å, order 0.60"], "other_bonds_between_the_two": ["Ta–C 2.36 Å, order 0.64"], "charge_on_the_first_reactants_atoms_e": -0.05}]}], "rates": {"no_saddle": "The methods enter only by the reaction's free energy, so their agreement says nothing of the rate's error.", "°C": [100, 200, 300, 400], "log10_rate_constant_cm3_per_molecule_and_s": {"ωB97M-V": [-10.4, -10.1, -9.9, -9.8], "PW6B95-D3(BJ)": [-9.9, -9.8, -9.7, -9.7], "PBE0-D3(BJ)": [-10.3, -10.0, -9.9, -9.8], "r²SCAN-D4": [-10.3, -10.0, -9.9, -9.8], "CCSD(T)": [-10.1, -9.9, -9.8, -9.7], "range": [0.5, 0.3, 0.2, 0.1]}, "ωB97M-V_log10_chance_per_collision": [-0.8, -0.6, -0.5, -0.4], "ωB97M-V_limited_at_300_°C_by": "the products' parting, so this is only a ceiling, and the need to line up can make the real rate far lower"}, "doubts": ["Some of these results are doubtful; see the notes after them."], "notes_on_the_results": {"doubts": ["At 100 °C and 1 bar a complex's free energy in ωB97M-V is 73 kJ/mol under both the free reactants' and the products'. So once collisions have cooled it the pair can be held there, and the products may come far more slowly than this rate, which counts only free reactants."]}, "run_times": ["search over shapes, conformers and spins, with the learned potential OrbMol-v2, 4 runs (6 to 10 atoms): 19 to 28 s each on 4 vCPUs (AMD EPYC).", "ωB97X-D3(BJ) relaxations and vibrations, and single points in four functionals, in PySCF, 2 runs (6 atoms): 149 to 489 s each on 8 vCPUs (AMD EPYC).", "ωB97X-D3(BJ) relaxations and vibrations, and single points in four functionals, in PySCF, 2 runs (10 atoms): 127 to 141 s each on 4 vCPUs (AMD EPYC).", "search for a reaction's path, with the learned potential OrbMol-v2 (16 atoms): 389 s on 16 vCPUs (AMD EPYC).", "ωB97X-D3(BJ) single points along a path, in PySCF, 2 runs (16 atoms): 268 to 319 s each on 16 vCPUs (AMD EPYC).", "ωB97X-D3(BJ) relaxation of a complex, its vibrations, and single points in four functionals, in PySCF, 3 runs (16 atoms): 1,248 to 1,733 s each on 16 vCPUs (AMD EPYC).", "CCSD(T) in a triple-zeta basis, and MP2 in that and a quadruple-zeta one, in PySCF, 4 runs (6 to 10 atoms): 167 to 641 s each on 8 vCPUs (AMD EPYC)."]}